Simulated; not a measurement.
{"formula": "RaSe3", "space_group": "P-42_1m", "property": "orbital make-up of the electronic states", "method": {"name": "r²SCAN+rVV10, with Löwdin's projections of the states", "program": "our DFT code", "known_error": "In our tests on 61 crystals, our DFT code and VASP agreed within 0.05 eV on a centre and 1 point on a share nine times in ten, but another choice of orbitals often changes a share by 10 to 60% of itself, and typically moves a centre by 0.1 eV, or by 0.3 for an early metal's d and 0.7 for a metal's p."}, "notes": ["Our DFT code projects the states on free atoms' orbitals, made orthogonal by Löwdin's method, and our own script averages over energy, so counts and shares are approximate.", "A shell's centre is the mean energy of the middle 80% of its filled states, over all its element's atoms, and its marks are the means around their 10% and 90% points. Its count includes its share of the bonds, so a formally empty shell has one too.", "Energies are from the valence-band top, and states are counted down to −17 eV. A shell may have gaps between its marks, so its centre is a mean and needn't be a level. Weight in a distant band can pull a mark far out, and the centre too.", "The shares of the highest filled and the lowest empty state are means over any states that are degenerate with them. Those within 0.3 eV can differ, since a flatter band nearby can outweigh that state.", "The rest of the states lies in shells that aren't named, such as most elements' outer s, or in no orbital, as between the atoms. Most metals' empty p shells aren't projected on, so their neighbours' counts and shares take in part of that weight.", "The empty d shell of Ra is projected on for the shares, and not for the counts.", "The d shell of Ra is wide enough to take in part of the neighbours' states, so its weight in the filled states can be too high.", "These states are calculated without spin–orbit coupling, which would split Se 4p.", "The remaining notes are on the crystal's structure and ground state.", "Nearly all the compounds of Ra from which the hull is built are copies of like elements' compounds, so a missing competing phase is likelier than usual.", "The gap in r²SCAN+rVV10 is typically 20 to 30% too narrow, by our tests."], "structure": {"cell": {"a": 7.417, "c": 4.347}, "sites": [["Ra", "2a", 0, 0, 0], ["Se", "2c", 0, 0.5, 0.1805], ["Se", "4e", 0.1885, 0.6885, 0.4856]], "relaxed_in": "r²SCAN+rVV10", "starting_structure": "a guess, made by putting other elements into another crystal's structure, with its cell estimated from like compounds, by learned potentials and a fit to DFT's volumes"}, "values": {"filled_shells": {"Se 4p": {"electrons_per_atom": 4.6, "centre_eV": -2.44, "lower_mark_eV": -6.0, "upper_mark_eV": -0.5}}, "shares_within_0.3_eV_of_the_valence_band_top_percent": {"Se 4p": 90, "Ra 6d": 7, "the rest": 3}, "shares_within_0.3_eV_of_the_conduction_band_bottom_percent": {"Se 4p": 70, "Ra 6d": 14, "the rest": 16}, "shares_of_the_highest_filled_state_percent": {"Se 4p": 96, "the rest": 3}, "shares_of_the_lowest_empty_state_percent": {"Se 4p": 54, "Ra 6d": 26, "the rest": 20}}, "ground_state": {"method": "r²SCAN+rVV10", "program": "our DFT code", "energy_above_hull_meV_per_atom": 0, "magnetic_order": "none"}, "run_times": {"this_property": ["Our DFT code, r²SCAN+rVV10 single point with density of states, 2 runs (8 atoms, 96 k-points, 832-point k-mesh for the density of states): 24 to 68 s each on 16 vCPUs.", "Of these, the runs added for the analysis of the shells (methods run: r²SCAN+rVV10) used 6.4 vCPU-minutes.", "Of these, the runs added for the analysis of the band edges (methods run: r²SCAN+rVV10) used 18 vCPU-minutes.", "A calculation may also rest on runs that weren't added for it."]}}